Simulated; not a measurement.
{"formula": "RbVOF4", "space_group": "P2_1/c", "property": "effective masses", "method": {"name": "r²SCAN without spin–orbit coupling or phonons, as the bare bands' conductivity masses, averaged over each edge's carriers at 300 K", "program": "The DFT code and BoltzTraP2 26.3.1"}, "notes": ["A carrier's mass is the harmonic mean over directions.", "The distance to the next band is the least at one k-point, among the states within 0.1 eV of the edge.", "Values are capped at 50 mₑ. A heavier mass is only rough, and the interpolation's noise can make it far too light.", "Coordinates of k are in the reciprocal axes of the conventional cell.", "The remaining notes are on the crystal's structure and ground state.", "In a chromate or an alkali metal's vanadate, the gap in r²SCAN can be too wide, as four were by 15 to 23% in our tests."], "caution": "Some of these results are doubtful; see the notes after them.", "structure": {"cell": {"a": 5.761, "b": 13.725, "c": 5.529, "beta": 94.6}, "sites": [["Rb", "4e", 0.2357, 0.1186, 0.0006], ["V", "4e", 0.2881, 0.6446, 0.9971], ["O", "4e", 0.216, 0.5795, 0.2131], ["F", "4e", 0.0282, 0.7136, 0.9162], ["F", "4e", 0.217, 0.5678, 0.7371], ["F", "4e", 0.4048, 0.7472, 0.6667], ["F", "4e", 0.4107, 0.1123, 0.5206]], "relaxed_in": "r²SCAN", "starting_structure": "a guess, made by putting other elements into another crystal's structure, and relaxing or resizing it with learned potentials"}, "values": {"electron_mass_mₑ": "over 50", "electron_masses_by_direction_mₑ": {"along b": "over 50", "at 4° from [101]": "over 50", "along [10−1]": "over 50"}, "electron_density_of_states_mass_mₑ": 47, "effective_density_of_conduction_states_at_300_K_per_cm3": 8.2e+21, "conduction_bottom_at": "near k = (0.31, 0, −0.18)", "distance_to_the_next_conduction_band_eV": 0.0, "hole_mass_mₑ": 8.1, "hole_masses_by_direction_mₑ": {"along c": 3.7, "along b": 10, "normal to the bc plane": "over 50"}, "hole_density_of_states_mass_mₑ": 11, "effective_density_of_valence_states_at_300_K_per_cm3": 8.6e+20, "valence_top_at": "zone-boundary point k = (0.5, 0, 0)", "distance_to_the_next_valence_band_eV": 0.0}, "ground_state": {"method": "r²SCAN", "program": "dft", "energy_above_hull_meV_per_atom": 0, "magnetic_order": "none"}, "notes_on_the_results": {"notes": ["The conduction band comes within 0.02 eV of its bottom at the zone-boundary point k = (0.5, 0, 0) too.", "Electrons, whose edge lies at a point near k = (0.31, 0, −0.18): 160 mₑ along b, 400 at 4° from [101] and 720 along [10−1], with a harmonic mean of 300. Their band comes within 0.02 eV of that edge at the zone-boundary point k = (0.5, 0, 0), where the gap counts as direct. Their density-of-states mass, with all bands and valleys, is 47.3 mₑ. At the edge's own wavevector, the next band lies 0.02 eV higher. Among the states within 0.1 eV of the edge, that vertical distance falls to zero.", "Holes, whose edge lies at the zone-boundary point k = (0.5, 0, 0): 3.71 mₑ along c, 10.5 along b and 130 normal to the bc plane, with a harmonic mean of 8.06. Their density-of-states mass, with all bands and valleys, is 10.6 mₑ. At the edge's own wavevector, the next band lies 0.08 eV lower. Among the states within 0.1 eV of the edge, that vertical distance falls to zero."], "on_the_method": {"known_error": "We have no test on bands as narrow as its electrons' and holes', whose masses depend strongly on the functional, and whose real carriers often hop as small polarons."}}, "run_times": {"this_property": ["r²SCAN single point with band energies, 5 runs (28 atoms, 24 k-points): from 12 s (bands at 43 k-points) to 75 s (bands at 320 k-points) on 16 vCPUs (Intel Xeon), summing to 3.2 min.", "r²SCAN single point with band energies (28 atoms, 24 k-points, bands at 2 k-points): 17 s on 4 vCPUs (Intel Xeon).", "BoltzTraP2, band interpolation and Boltzmann transport (28 atoms, 15 bands, 256 irreducible k-points): 6 s on 4 vCPUs (Intel Xeon).", "Together these used 53 vCPU-minutes."]}}